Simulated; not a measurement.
{"title": "Ordered monolayers of R–NH₂ (R = octyl) on bare hexagonal La₂O₃(0001)", "method": "Plane-wave PAW DFT in VASP 6.6.1, at 0 K with no vibrations. rev-vdW-DF2 relaxed the structures, and r²SCAN+rVV10, optB88-vdW and BEEF-vdW are single points on those. The three vdW-DFs use VASP's recommended PAW datasets at 500 eV, and r²SCAN+rVV10 harder ones at 600 eV. The single points have real-space projectors, a dipole correction and on a metal a finer mesh of k-points than the relaxations. Smearing is Gaussian, of 0.15 eV on a metal and otherwise 0.03, and energies are extrapolated to none. At each density, rigid molecules with extended chains were packed from random starts, the learned potential PET-MAD-S with D3 relaxed and varied the best of those, and DFT relaxed the lowest few. The free molecule is the lowest of up to four conformers, with its chain extended. A second search on the potential began from the lowest arrangements of the heads and their protons that it had found with ethyl tails.", "known_errors": "This kind of calculation missed our marks against measured monolayers, each of which was compared at its measured density, or else at the one with the lowest energy per molecule. For 33 layers the change of work function was off by 0.5 to 0.6 eV (69 to 87%, by the functional), mostly too negative, which is about as poor as guessing one value. Only 8 of those were measured from a clean face, and there rev-vdW-DF2 was off by 0.4 eV (56%). The tilts of 22 were off by 23° (109%), mostly too large. The thicknesses of 13 were off by 18%, and the densities of 18 by 19%, both mostly too small. The energies are unchecked. A second, harder search of 55 random layers found a packing over 0.1 eV lower for 3 of them, by up to 0.3 eV (16%). It moved their changes of work function, which depend strongly on the packing, by about 0.14 eV (12%) on average, and by up to 1.6 eV. Finer k-points moved 16 layers' energies by at most 0.02 eV (0.3% on average). The layer is a perfect crystal with at most three molecules in its cell, on a flat face. So small a cell can space the heads unevenly, which overstates a layer's crowding. A real layer has disordered chains, domains and pinholes, and may rebuild the face, as thiolates do on Cu, Ag and Au by binding adatoms. The search started from the stated form of the head, with acidic protons free to move, so another form may be lower. No barrier to forming the layer, or to its falling apart, was calculated. The energies leave out the entropy that a gas loses on binding, and any solvent, so they don't by themselves say which density forms. ", "face": {"name": "bare hexagonal La₂O₃(0001)", "made": "The slab was cut from the bulk crystal, with 2 layers of five planes, of which the lowest is held. Its back is bare and relaxed. It keeps the lattice constants of r²SCAN+rVV10, and was relaxed again in each layer's own cell."}, "molecule": {"formula": "C₈H₁₉N", "smiles": "NCCCCCCCC", "R": "octyl"}, "equation": "R–NH₂ → RNH₂*", "notation": "* marks what is on the face, and a negative energy is downhill from the clean face and the gas. A tilt is from the face's normal, and the thickness runs from the clean face's highest atom to each molecule's highest, both other than H, and is averaged over the cell's molecules. The change of work function is that of the vacuum level over the face, against that under the slab. It leaves out band bending.", "layers": [{"molecules_per_nm²": 4.99, "area_per_molecule_Å²": 20.0, "molecules_in_the_cell": 2, "k_points": "3×3", "energy_of_the_equation_per_molecule_eV": {"rev-vdW-DF2": -1.01, "optB88-vdW": -1.35, "BEEF-vdW": -0.38}, "energy_per_area_in_rev-vdW-DF2_eV_per_nm²": -5.0, "thickness_Å": 9.8, "gauche_bonds_within_the_cell's_tails": 0, "each_molecule's_bonds_to_the_face_Å": ["N–La 2.95", "N–La 2.79"], "packings_relaxed_with_the_potential": 240, "DFT's_other_packings_above_it_eV_per_molecule": [0.0, 0.05, 0.06]}, {"molecules_per_nm²": 3.74, "area_per_molecule_Å²": 26.7, "molecules_in_the_cell": 2, "k_points": "3×3", "energy_of_the_equation_per_molecule_eV": {"rev-vdW-DF2": -1.29, "optB88-vdW": -1.62, "BEEF-vdW": -0.92}, "energy_per_area_in_rev-vdW-DF2_eV_per_nm²": -4.8, "thickness_Å": 8.2, "gauche_bonds_within_the_cell's_tails": 0, "each_molecule's_bonds_to_the_face_Å": ["N–La 2.74", "N–La 2.74"], "packings_relaxed_with_the_potential": 239, "DFT's_other_packings_above_it_eV_per_molecule": [0.08, 0.08, 0.1]}, {"molecules_per_nm²": 2.99, "area_per_molecule_Å²": 33.4, "molecules_in_the_cell": 2, "k_points": "2×3", "energy_of_the_equation_per_molecule_eV": {"rev-vdW-DF2": -1.26, "optB88-vdW": -1.58, "BEEF-vdW": -1.01}, "energy_per_area_in_rev-vdW-DF2_eV_per_nm²": -3.8, "thickness_Å": 7.5, "gauche_bonds_within_the_cell's_tails": 0, "each_molecule's_bonds_to_the_face_Å": ["N–La 2.72", "N–La 2.75"], "packings_relaxed_with_the_potential": 240, "DFT's_other_packings_above_it_eV_per_molecule": [0.06, 0.16]}], "between_the_densities": {"molecules_per_nm²_with_the_lowest_energy_per_molecule": {"rev-vdW-DF2": 3.74, "r²SCAN+rVV10": 3.74, "optB88-vdW": 3.74, "BEEF-vdW": 2.99}, "one_density_is_within_0.05_eV_of_the_lowest_in_every_method": true, "energy_of_each_added_molecule_eV": {"from 2.99 to 3.74 per nm²": {"rev-vdW-DF2": -1.4, "r²SCAN+rVV10": -1.5, "optB88-vdW": -1.8, "BEEF-vdW": -0.6}}, "note": "An added molecule's energy is a small difference between two layers, which magnifies their errors several times."}, "structure_of_one_layer": {"molecules_per_nm²": 4.99, "cell_Å": [[-5.893, -3.402, 0.0], [0.0, -6.805, 0.0], [0.0, 0.0, 42.0]], "atoms_Å": ["O -1.97 -5.67 1.00 held", "La -3.93 -4.54 1.60 held", "O -3.93 -6.80 3.11 held", "La -1.97 -5.67 4.59 held", "O -3.93 -4.54 5.24 held", "O -1.95 -5.65 7.01", "La -3.92 -4.53 7.69", "O -3.83 -6.78 9.17", "La -2.00 -5.68 10.75", "O -4.00 -4.59 11.37", "O -0.00 -2.27 1.00 held", "La -1.97 -1.14 1.60 held", "O -1.97 -3.40 3.11 held", "La -0.00 -2.27 4.59 held", "O -1.97 -1.14 5.24 held", "O -0.01 -2.30 7.06", "La -1.98 -1.12 7.68", "O -2.09 -3.36 9.20", "La -0.02 -2.24 10.57", "O -1.93 -1.14 11.40", "O -3.93 -2.27 1.00 held", "La -0.00 -4.54 1.60 held", "O -0.00 -6.80 3.11 held", "La -3.93 -2.27 4.59 held", "O -0.00 -4.54 5.24 held", "O -3.95 -2.26 7.01", "La 0.00 -4.56 7.70", "O -0.02 -0.06 9.15", "La -3.88 -2.27 10.73", "O -0.00 -4.50 11.10", "N -2.02 -4.80 13.57", "C -1.36 -3.55 14.00", "C -1.26 -3.36 15.52", "C -0.52 -2.08 15.94", "C -0.42 -1.92 17.46", "C 0.31 -0.65 17.92", "C 0.40 -0.50 19.44", "C 1.13 0.78 19.88", "C 1.24 0.96 21.39", "H -1.98 -5.52 14.29", "H -3.00 -4.65 13.29", "H -1.91 -2.70 13.53", "H -0.34 -3.51 13.57", "H -2.27 -3.36 15.96", "H -0.75 -4.23 15.95", "H -1.03 -1.20 15.51", "H 0.49 -2.08 15.50", "H -1.43 -1.93 17.90", "H 0.08 -2.81 17.89", "H 1.33 -0.64 17.49", "H -0.19 0.23 17.50", "H 0.91 -1.38 19.88", "H -0.61 -0.50 19.88", "H 0.63 1.65 19.44", "H 2.15 0.78 19.44", "H 1.78 0.12 21.86", "H 0.24 1.00 21.86", "H 1.77 1.89 21.65", "N -4.85 -2.61 13.32", "C -4.65 -2.46 14.76", "C -3.92 -1.16 15.09", "C -3.78 -0.95 16.59", "C -3.05 0.33 16.99", "C -2.94 0.52 18.50", "C -2.21 1.80 18.91", "C -2.10 1.97 20.43", "C -1.37 3.24 20.86", "H -5.06 -3.58 13.06", "H -5.62 -2.02 12.97", "H -4.06 -3.32 15.12", "H -5.61 -2.49 15.32", "H -2.93 -1.17 14.60", "H -4.46 -0.31 14.63", "H -3.27 -1.82 17.04", "H -4.79 -0.95 17.05", "H -2.04 0.33 16.54", "H -3.56 1.20 16.54", "H -3.95 0.52 18.94", "H -2.43 -0.35 18.94", "H -2.71 2.67 18.47", "H -1.19 1.80 18.47", "H -1.60 1.09 20.86", "H -3.12 1.96 20.86", "H -1.87 4.15 20.48", "H -0.34 3.26 20.48", "H -1.32 3.33 21.96"]}, "run_times": ["rev-vdW-DF2 relaxation of a molecule in VASP, with the learned potential PET-MAD-S choosing the steps, 2 runs (28 atoms): 209 to 240 s each on 32 vCPUs (AMD EPYC, Intel Xeon).", "single points of a molecule in VASP, in rev-vdW-DF2, optB88-vdW, BEEF-vdW (28 atoms): 288 s on 32 vCPUs (AMD EPYC).", "single points of a molecule in VASP, in r²SCAN+rVV10 (28 atoms): 267 s on 32 vCPUs (AMD EPYC).", "search over packings with the learned potential PET-MAD-S and D3, 18 runs (50 to 106 atoms): 179 to 705 s each on 32 vCPUs (AMD EPYC, Intel Xeon).", "rev-vdW-DF2 relaxation in VASP, with the learned potential PET-MAD-S choosing the steps, 11 runs (86 to 106 atoms): 885 to 2,393 s each on 32 vCPUs (AMD EPYC, Intel Xeon).", "rev-vdW-DF2 relaxation in VASP, with the learned potential PET-MAD-S choosing the steps, 7 runs (30 to 50 atoms): 611 to 1,627 s each on 16 vCPUs (AMD EPYC, Intel Xeon).", "single points in VASP, in rev-vdW-DF2, optB88-vdW, BEEF-vdW, 3 runs (86 to 106 atoms): 831 to 2,160 s each on 32 vCPUs (AMD EPYC, Intel Xeon).", "single points in VASP, in r²SCAN+rVV10, 6 runs (30 to 106 atoms): 1,063 to 7,294 s each on 32 vCPUs (AMD EPYC).", "single points in VASP, in rev-vdW-DF2, with spin, 3 runs (86 to 106 atoms): 567 to 1,579 s each on 32 vCPUs (AMD EPYC).", "single points in VASP, in rev-vdW-DF2, optB88-vdW, BEEF-vdW, 3 runs (30 to 50 atoms): 1,210 to 2,765 s each on 16 vCPUs (AMD EPYC, Intel Xeon)."]}